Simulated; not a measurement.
{"material": "R-3m LiPb(10-11) on Pnma YCuS₂(100)", "family": "metals on semiconductors and insulators", "design": {"substrate": "YCuS2", "film": "LiPb", "fit": 1}, "method": "One abrupt interface between two stoichiometric slabs in vacuum, at 0 K, with the film strained to the substrate. Indices are on the axes of each space group's standard setting. Each crystal was relaxed beforehand in r²SCAN+rVV10 in VASP. The learned potential PET-MAD ranked its faces and endings, and with D3 chose the arrangement, and but for magnetic metals and some other magnets set the film's thinning and inner displacements and each slab's far face, which DFT holds as they are. r²SCAN+rVV10 in our DFT code (PAW, 480 eV, dipole correction) relaxed up to 6 Å on each side of the interface, and the same atoms of each slab alone, for up to three pairs of endings. The values are those of the pair with the highest work of separation less the cost of its two cuts, which is the potential's less what the bare slabs gain in DFT. Band edges are those of the unstrained bulk crystals in HSE06, plus any spin–orbit shift from r²SCAN in VASP, lined up by the atoms' potentials in each slab's middle, and followed to the interface along any field there.", "check_against_measurements": {"summary": "The barriers were compared with published measurements on 249 pairs, whatever face was measured and with a pair's two barriers related by its measured gap, and were 0.45 eV off for electrons and 0.53 for holes (root mean square), with the largest misses on wide gaps. Their differences between two substrates under one metal beat predicting none, though for electrons only narrowly without the gaps of over 5 eV, but those between two metals on one substrate didn't: they were 0.44 eV off against 0.38, though 70% of those measured at 0.2 eV or more had the right sign. The works were compared with those of 62 pairs, mostly from liquid drops on ceramics or glass and then raised by 28% (the median by which the solid metals' calculated surface energies exceed their liquids' measured surface tensions), and were 0.76 J/m² too high on average, most of all on nitrides, SiC and diamond, and their differences were worse than predicting none (1.04 against 0.54 J/m²). The dipole is unchecked. Where two metals' barriers were calculated to differ by 0.65 eV or more, the measured difference was typically a third of that, so a ranking of metals is the calculation's, and may not hold in real contacts. The 25 electron barriers that were calculated at 0.6 eV or less, with 1.5 eV or more for holes, were 0.5 eV too low on average. About a fifth of the library was added after this comparison: most of its magnets, ordered alloys and semimetals, every crystal of over 24 atoms, and those with Pr, Nd or a noble gas. Eleven electron barriers with those metals, seven of them Cr's, were then 0.77 eV off, or 0.43 without Cr on BN, which was 2.2 eV too low. Three more were stopped unfinished.", "properties": {"electron barrier": {"bar": "missed, with an error in a change of substrate of 0.63 eV, against a bar of 0.40 and 1.31 for predicting no change", "least_change_taken_as_resolved": "0.65 eV"}, "hole barrier": {"bar": "missed, with an error in a change of substrate of 0.80 eV, against a bar of 0.40 and 1.71 for predicting no change", "least_change_taken_as_resolved": "0.8 eV"}}, "failed": {"a barrier's change between two metals on one substrate": "an error of 0.44 eV, against a bar of 0.40 and 0.38 for predicting no change", "work of separation": "an error in a change of 1.04 J/m², against a bar of 0.45 and 0.54 for predicting no change"}}, "known_limit": "Against measurements of liquid metals on crystals with a gap, this method's works of separation did worse than predicting no change. They are those of ideal, clean faces, and can be many times the measured ones, above all on diamond, SiC and nitrides.", "warnings": ["Nothing tests how far the two crystals would react in time, or whether this interface could be grown. Other faces, endings or oxygen contents can give very different values."], "caution": "Some of these results are doubtful; see the notes after them.", "substrate": {"formula": "YCuS2", "space_group": "Pnma", "lattice_lengths_A": [13.398, 3.93, 6.229], "face": "(100)", "cells_in_the_ending": 1, "outer_planes_before_relaxing": "S, Y at 0.9 Å, CuS at 2.2 Å", "on_the_relaxed_bare_face": "each element's outermost atom lies at a depth of 0.0 Å for S, 1.0 Å for Y and 2.1 Å for Cu", "hse06_gap_eV": 2.65, "r2scan_rvv10_gap_without_spin_orbit_coupling_eV": 1.89, "spin_orbit_coupling_included": true, "bare_ionisation_energy_eV": 6.22, "bare_electron_affinity_eV": 3.57}, "film": {"formula": "LiPb", "space_group": "R-3m", "lattice_lengths_A": [4.973, 4.973, 6.115], "face": "(10-11)", "cells_in_the_ending": 1, "outer_planes_before_relaxing": "Li, Pb at 1.8 Å", "on_the_relaxed_bare_face": "each element's outermost atom lies at a depth of 0.0 Å for Li and 1.5 Å for Pb", "note": "The lattice lengths are the unstrained crystal's, and the bare levels the strained film's.", "bare_work_function_eV": 2.83}, "fit": "12 cells of LiPb(10-11) on 6 of YCuS₂(100), with [1-321] along [010], in 146.9 Å² and 240 atoms; the film is strained by +3.6% and −4.7% in the plane and +0.7% along its normal", "values": {"electron_barrier_eV": 0.24, "hole_barrier_eV": 2.41, "work_of_separation_J_per_m2": 0.72, "shortest_distance_across_A": 2.28, "interface_dipole_eV": -0.98}, "standard_errors": {}, "definitions": {"electron_barrier_eV": "The substrate's conduction edge less the Fermi level.", "hole_barrier_eV": "The Fermi level less the substrate's valence edge.", "work_of_separation_J_per_m2": "The energy to part the interface into two relaxed slabs, with the film still strained.", "shortest_distance_across_A": "The shortest distance between an atom of the substrate and one of the film.", "interface_dipole_eV": "How far joining raises the film's levels against the substrate's, from where a common vacuum level puts them."}, "search": ["the learned potential PET-MAD, with D3's dispersion, relaxed 32 placings of 2 pairs of endings, and has a work of separation of 1.00 J/m² for this one", "YCuS₂ ends, before relaxing and in one cell of its face, in S, Y at 0.9 Å, CuS at 2.2 Å", "LiPb ends, before relaxing and in one cell of its face, in Li, Pb at 1.8 Å"], "other_endings": ["in the same DFT with LiPb ending in Pb, Li at 1.8 Å, which ranks 0.31 J/m² behind: electron barrier 0.79 eV, hole barrier 1.86 eV, dipole −0.25 eV and work of separation 0.41 J/m², with a bare work function of 4.11 eV for LiPb and Pb–S nearest across (its joined cell's furthest atom, of Pb, moved 0.41 Å)"], "bonding": "shortest distance across 2.28 Å (Li–S, the film's atom first); contacts within 1.17 times their covalent radii and 0.7 Å of both atoms' shortest: Li–S 11.6 per nm² at 2.28–2.69 Å, Li–Cu 0.7 per nm² at 2.82 Å, Pb–Y 3.4 per nm² at 3.18–3.61 Å, Li–Y 0.7 per nm² at 3.29 Å", "structure": {"cell_A": [[7.86, 0.0, 0.0], [0.0, 18.688, 0.0], [0.0, 0.0, 46.08]], "symbols": "S Y Cu S S Cu Y S S Y Cu S S Cu Y S S Y Cu S S Cu Y S S Y Cu S S Cu Y S S Y Cu S S Cu Y S S Y Cu S S Cu Y S S Y Cu S S Cu Y S S Y Cu S S Cu Y S S Y Cu S S Cu Y S S Y Cu S S Cu Y S S Y Cu S S Cu Y S S Y Cu S S Cu Y S S Y Cu S S Cu Y S S Y Cu S S Cu Y S S Y Cu S S Cu Y S S Y Cu S S Cu Y S S Y Cu S S Cu Y S S Y Cu S S Cu Y S Pb Li Pb Li Pb Li Pb Li Pb Li Pb Li Pb Li Pb Li Pb Li Pb Li Pb Li Pb Li Pb Li Pb Li Pb Li Pb Li Pb Li Pb Li Pb Li Pb Li Pb Li Pb Li Pb Li Pb Li Pb Li Pb Li Pb Li Pb Li Pb Li Pb Li Pb Li Pb Li Pb Li Pb Li Pb Li Pb Li Pb Li Pb Li Pb Li Pb Li Pb Li Pb Li Pb Li Pb Li Pb Li Pb Li Pb Li Pb Li", "substrate_atoms": 144, "positions_from_the_learned_potential_A": [[2.95, 4.71, 6.85], [0.99, 18.5, 7.9], [2.96, 3.86, 8.95], [2.95, 1.51, 9.05], [0.98, 4.64, 10.16], [0.98, 2.31, 10.18], [2.95, 6.21, 11.39], [0.98, 1.49, 12.32], [2.95, 4.61, 13.55], [0.98, 3.09, 14.49], [2.95, 5.46, 15.67], [2.95, 1.57, 15.77], [0.98, 4.66, 16.8], [0.98, 0.77, 16.9], [2.95, 3.14, 18.08], [0.98, 1.62, 19.02], [2.95, 4.74, 20.25], [1.0, 0.03, 21.1], [2.95, 3.92, 22.37], [2.99, 1.57, 22.42], [0.97, 4.73, 23.61], [1.01, 2.38, 23.35], [2.97, 6.34, 24.6], [1.01, 1.61, 25.52], [2.95, 10.94, 6.85], [0.99, 6.04, 7.9], [2.96, 10.09, 8.95], [2.95, 7.74, 9.05], [0.98, 10.87, 10.16], [0.98, 8.54, 10.18], [2.95, 12.44, 11.39], [0.98, 7.72, 12.32], [2.95, 10.84, 13.55], [0.98, 9.32, 14.49], [2.95, 11.69, 15.67], [2.95, 7.8, 15.77], [0.98, 10.89, 16.8], [0.98, 7.0, 16.9], [2.95, 9.37, 18.08], [0.98, 7.85, 19.02], [2.95, 10.97, 20.25], [0.98, 6.28, 21.12], [2.92, 10.2, 22.4], [2.93, 7.84, 22.34], [0.93, 10.95, 23.62], [0.99, 8.6, 23.45], [2.89, 12.58, 24.69], [1.02, 7.86, 25.66], [2.95, 17.17, 6.85], [0.99, 12.27, 7.9], [2.96, 16.32, 8.95], [2.95, 13.97, 9.05], [0.98, 17.1, 10.16], [0.98, 14.77, 10.18], [2.95, 18.67, 11.39], [0.98, 13.95, 12.32], [2.95, 17.06, 13.55], [0.98, 15.54, 14.49], [2.95, 17.92, 15.67], [2.95, 14.03, 15.77], [0.98, 17.12, 16.8], [0.98, 13.22, 16.9], [2.95, 15.6, 18.08], [0.98, 14.08, 19.02], [2.95, 17.2, 20.25], [0.97, 12.5, 21.12], [2.97, 16.38, 22.37], [2.93, 14.03, 22.39], [1.03, 17.18, 23.5], [0.96, 14.83, 23.41], [2.98, 0.03, 24.72], [0.93, 14.18, 25.59], [6.88, 4.71, 6.85], [4.92, 18.5, 7.9], [6.89, 3.86, 8.95], [6.88, 1.51, 9.05], [4.92, 4.64, 10.16], [4.91, 2.31, 10.18], [6.88, 6.21, 11.39], [4.91, 1.49, 12.32], [6.88, 4.61, 13.55], [4.91, 3.09, 14.49], [6.88, 5.46, 15.67], [6.88, 1.57, 15.77], [4.91, 4.66, 16.8], [4.91, 0.77, 16.9], [6.88, 3.14, 18.08], [4.91, 1.62, 19.02], [6.88, 4.74, 20.25], [4.91, 0.03, 21.11], [6.91, 3.98, 22.4], [6.89, 1.62, 22.33], [4.95, 4.71, 23.57], [4.94, 2.32, 23.45], [6.84, 6.43, 24.75], [5.03, 1.49, 25.65], [6.88, 10.94, 6.85], [4.92, 6.04, 7.9], [6.89, 10.09, 8.95], [6.88, 7.74, 9.05], [4.92, 10.87, 10.16], [4.91, 8.54, 10.18], [6.88, 12.44, 11.39], [4.91, 7.72, 12.32], [6.88, 10.84, 13.55], [4.91, 9.32, 14.49], [6.88, 11.69, 15.67], [6.88, 7.8, 15.77], [4.91, 10.89, 16.8], [4.91, 7.0, 16.9], [6.88, 9.37, 18.08], [4.91, 7.85, 19.02], [6.88, 10.97, 20.25], [4.92, 6.28, 21.12], [6.85, 10.18, 22.39], [6.88, 7.82, 22.41], [4.87, 11.0, 23.55], [4.9, 8.64, 23.39], [6.81, 12.61, 24.7], [4.87, 7.98, 25.57], [6.88, 17.17, 6.85], [4.92, 12.27, 7.9], [6.89, 16.32, 8.95], [6.88, 13.97, 9.05], [4.92, 17.1, 10.16], [4.91, 14.77, 10.18], [6.88, 18.67, 11.39], [4.91, 13.95, 12.32], [6.88, 17.06, 13.55], [4.91, 15.54, 14.49], [6.88, 17.92, 15.67], [6.88, 14.03, 15.77], [4.91, 17.12, 16.8], [4.91, 13.22, 16.9], [6.88, 15.6, 18.08], [4.91, 14.08, 19.02], [6.88, 17.2, 20.25], [4.91, 12.5, 21.13], [6.9, 16.39, 22.36], [6.85, 14.05, 22.38], [4.94, 17.18, 23.52], [4.89, 14.84, 23.43], [6.97, 0.08, 24.49], [4.81, 14.19, 25.64], [6.65, 1.72, 39.23], [5.67, 18.07, 37.47], [6.66, 1.72, 35.86], [5.67, 18.07, 34.12], [6.65, 1.71, 32.34], [5.55, 18.11, 30.49], [6.63, 1.99, 29.1], [5.68, 18.48, 27.5], [2.07, 3.28, 39.23], [1.09, 0.94, 37.47], [2.07, 3.28, 35.86], [1.09, 0.94, 34.12], [2.07, 3.26, 32.34], [1.15, 0.6, 30.45], [1.85, 3.1, 29.18], [0.86, 0.86, 27.64], [5.34, 4.83, 39.23], [4.36, 2.5, 37.47], [5.35, 4.83, 35.86], [4.36, 2.49, 34.12], [5.34, 4.82, 32.34], [4.33, 2.48, 30.71], [6.47, 5.0, 28.02], [4.01, 2.1, 27.73], [0.76, 6.39, 39.23], [7.64, 4.05, 37.47], [0.76, 6.39, 35.86], [7.64, 4.05, 34.12], [0.76, 6.38, 32.34], [7.57, 4.24, 30.65], [3.34, 5.21, 27.59], [0.91, 3.88, 26.11], [4.03, 7.95, 39.23], [3.05, 5.61, 37.47], [4.04, 7.95, 35.86], [3.05, 5.61, 34.12], [4.03, 7.94, 32.34], [3.02, 5.58, 30.53], [4.22, 7.98, 29.15], [5.17, 3.81, 25.8], [7.31, 9.51, 39.23], [6.33, 7.17, 37.47], [7.31, 9.5, 35.86], [6.33, 7.16, 34.12], [7.31, 9.49, 32.34], [6.46, 6.83, 30.47], [7.42, 9.14, 29.01], [0.98, 6.79, 28.04], [2.72, 11.06, 39.23], [1.74, 8.73, 37.47], [2.73, 11.06, 35.86], [1.74, 8.72, 34.12], [2.72, 11.05, 32.34], [1.81, 8.78, 30.64], [2.65, 10.92, 28.39], [2.93, 8.6, 26.78], [6.0, 12.62, 39.23], [5.02, 10.28, 37.47], [6.0, 12.62, 35.86], [5.02, 10.28, 34.12], [6.0, 12.61, 32.34], [5.18, 10.69, 30.24], [6.96, 11.96, 28.0], [5.34, 9.86, 26.98], [1.41, 14.18, 39.23], [0.43, 11.84, 37.47], [1.42, 14.18, 35.86], [0.43, 11.84, 34.12], [1.41, 14.17, 32.34], [0.48, 11.73, 30.53], [1.54, 14.1, 28.96], [0.63, 10.13, 26.18], [4.69, 15.74, 39.23], [3.71, 13.4, 37.47], [4.69, 15.73, 35.86], [3.71, 13.39, 34.12], [4.69, 15.72, 32.34], [3.73, 13.23, 30.64], [4.69, 15.62, 29.08], [4.4, 13.11, 27.75], [0.1, 17.29, 39.23], [6.98, 14.96, 37.47], [0.11, 17.29, 35.86], [6.98, 14.95, 34.12], [0.1, 17.28, 32.34], [7.02, 14.82, 30.54], [0.04, 17.04, 28.65], [6.84, 14.98, 26.92], [3.38, 0.16, 39.23], [2.4, 16.51, 37.47], [3.38, 0.16, 35.86], [2.4, 16.51, 34.12], [3.38, 0.15, 32.34], [2.36, 16.56, 30.64], [3.06, 17.98, 28.15], [2.8, 15.43, 26.55]], "relaxed_positions_A": [[2.95, 4.71, 6.85], [0.99, 18.5, 7.9], [2.96, 3.86, 8.95], [2.95, 1.51, 9.05], [0.98, 4.64, 10.16], [0.98, 2.31, 10.18], [2.95, 6.21, 11.39], [0.98, 1.49, 12.32], [2.95, 4.61, 13.55], [0.98, 3.09, 14.49], [2.95, 5.46, 15.67], [2.95, 1.57, 15.77], [0.98, 4.66, 16.8], [0.98, 0.77, 16.9], [2.95, 3.14, 18.08], [0.98, 1.62, 19.02], [2.95, 4.74, 20.25], [1.01, 0.03, 21.16], [2.96, 3.9, 22.37], [2.99, 1.56, 22.43], [0.97, 4.74, 23.57], [1.0, 2.4, 23.34], [2.97, 6.31, 24.66], [1.04, 1.65, 25.5], [2.95, 10.94, 6.85], [0.99, 6.04, 7.9], [2.96, 10.09, 8.95], [2.95, 7.74, 9.05], [0.98, 10.87, 10.16], [0.98, 8.54, 10.18], [2.95, 12.44, 11.39], [0.98, 7.72, 12.32], [2.95, 10.84, 13.55], [0.98, 9.32, 14.49], [2.95, 11.69, 15.67], [2.95, 7.8, 15.77], [0.98, 10.89, 16.8], [0.98, 7.0, 16.9], [2.95, 9.37, 18.08], [0.98, 7.85, 19.02], [2.95, 10.97, 20.25], [0.98, 6.26, 21.19], [2.93, 10.19, 22.4], [2.94, 7.85, 22.34], [0.94, 10.96, 23.6], [0.99, 8.6, 23.44], [2.89, 12.53, 24.85], [1.02, 7.86, 25.65], [2.95, 17.17, 6.85], [0.99, 12.27, 7.9], [2.96, 16.32, 8.95], [2.95, 13.97, 9.05], [0.98, 17.1, 10.16], [0.98, 14.77, 10.18], [2.95, 18.67, 11.39], [0.98, 13.95, 12.32], [2.95, 17.06, 13.55], [0.98, 15.54, 14.49], [2.95, 17.92, 15.67], [2.95, 14.03, 15.77], [0.98, 17.12, 16.8], [0.98, 13.22, 16.9], [2.95, 15.6, 18.08], [0.98, 14.08, 19.02], [2.95, 17.2, 20.25], [0.98, 12.49, 21.19], [2.98, 16.36, 22.37], [2.94, 14.01, 22.42], [1.04, 17.18, 23.48], [0.96, 14.82, 23.38], [3.0, -0.02, 24.86], [0.95, 14.24, 25.56], [6.88, 4.71, 6.85], [4.92, 18.5, 7.9], [6.89, 3.86, 8.95], [6.88, 1.51, 9.05], [4.92, 4.64, 10.16], [4.91, 2.31, 10.18], [6.88, 6.21, 11.39], [4.91, 1.49, 12.32], [6.88, 4.61, 13.55], [4.91, 3.09, 14.49], [6.88, 5.46, 15.67], [6.88, 1.57, 15.77], [4.91, 4.66, 16.8], [4.91, 0.77, 16.9], [6.88, 3.14, 18.08], [4.91, 1.62, 19.02], [6.88, 4.74, 20.25], [4.91, 0.02, 21.16], [6.91, 3.96, 22.38], [6.89, 1.6, 22.35], [4.95, 4.69, 23.56], [4.95, 2.31, 23.47], [6.84, 6.43, 24.82], [5.04, 1.5, 25.66], [6.88, 10.94, 6.85], [4.92, 6.04, 7.9], [6.89, 10.09, 8.95], [6.88, 7.74, 9.05], [4.92, 10.87, 10.16], [4.91, 8.54, 10.18], [6.88, 12.44, 11.39], [4.91, 7.72, 12.32], [6.88, 10.84, 13.55], [4.91, 9.32, 14.49], [6.88, 11.69, 15.67], [6.88, 7.8, 15.77], [4.91, 10.89, 16.8], [4.91, 7.0, 16.9], [6.88, 9.37, 18.08], [4.91, 7.85, 19.02], [6.88, 10.97, 20.25], [4.91, 6.27, 21.18], [6.84, 10.18, 22.39], [6.88, 7.82, 22.4], [4.88, 11.0, 23.54], [4.9, 8.64, 23.39], [6.82, 12.65, 24.77], [4.85, 7.99, 25.56], [6.88, 17.17, 6.85], [4.92, 12.27, 7.9], [6.89, 16.32, 8.95], [6.88, 13.97, 9.05], [4.92, 17.1, 10.16], [4.91, 14.77, 10.18], [6.88, 18.67, 11.39], [4.91, 13.95, 12.32], [6.88, 17.06, 13.55], [4.91, 15.54, 14.49], [6.88, 17.92, 15.67], [6.88, 14.03, 15.77], [4.91, 17.12, 16.8], [4.91, 13.22, 16.9], [6.88, 15.6, 18.08], [4.91, 14.08, 19.02], [6.88, 17.2, 20.25], [4.9, 12.49, 21.18], [6.9, 16.38, 22.38], [6.85, 14.05, 22.36], [4.95, 17.18, 23.5], [4.89, 14.83, 23.43], [6.99, 0.06, 24.59], [4.83, 14.23, 25.65], [6.63, 1.73, 39.33], [5.65, 18.08, 37.57], [6.63, 1.73, 35.96], [5.65, 18.08, 34.22], [6.63, 1.72, 32.44], [5.47, 18.13, 30.57], [6.59, 1.99, 29.17], [5.59, 18.45, 27.54], [2.04, 3.29, 39.33], [1.06, 0.95, 37.57], [2.04, 3.29, 35.96], [1.06, 0.95, 34.22], [2.04, 3.28, 32.44], [1.17, 0.61, 30.51], [1.83, 3.09, 29.29], [0.81, 0.92, 27.64], [5.32, 4.85, 39.33], [4.34, 2.51, 37.57], [5.32, 4.85, 35.96], [4.34, 2.51, 34.22], [5.32, 4.84, 32.44], [4.32, 2.51, 30.8], [6.49, 5.08, 28.08], [3.94, 2.04, 27.76], [0.73, 6.41, 39.33], [7.61, 4.07, 37.57], [0.73, 6.4, 35.96], [7.61, 4.06, 34.22], [0.73, 6.39, 32.44], [7.53, 4.24, 30.74], [3.37, 5.22, 27.63], [0.86, 3.84, 26.36], [4.01, 7.96, 39.33], [3.03, 5.63, 37.57], [4.01, 7.96, 35.96], [3.03, 5.62, 34.22], [4.01, 7.95, 32.44], [2.99, 5.6, 30.6], [4.13, 8.05, 29.2], [5.21, 3.81, 25.85], [7.28, 9.52, 39.33], [6.3, 7.18, 37.57], [7.28, 9.52, 35.96], [6.3, 7.18, 34.22], [7.28, 9.51, 32.44], [6.37, 6.8, 30.61], [7.26, 9.03, 29.14], [1.01, 6.82, 28.12], [2.7, 11.08, 39.33], [1.72, 8.74, 37.57], [2.7, 11.08, 35.96], [1.72, 8.74, 34.22], [2.7, 11.06, 32.44], [1.76, 8.78, 30.72], [2.56, 11.12, 28.16], [2.92, 8.66, 26.76], [5.97, 12.63, 39.33], [4.99, 10.3, 37.57], [5.97, 12.63, 35.96], [4.99, 10.29, 34.22], [5.97, 12.62, 32.44], [5.13, 10.72, 30.33], [7.2, 11.88, 27.92], [5.33, 9.89, 26.97], [1.39, 14.19, 39.33], [0.41, 11.86, 37.57], [1.39, 14.19, 35.96], [0.41, 11.85, 34.22], [1.39, 14.18, 32.44], [0.45, 11.74, 30.6], [1.62, 14.21, 29.02], [0.62, 10.11, 26.08], [4.66, 15.75, 39.33], [3.68, 13.41, 37.57], [4.66, 15.75, 35.96], [3.68, 13.41, 34.22], [4.66, 15.74, 32.44], [3.68, 13.3, 30.79], [4.66, 15.6, 29.18], [4.6, 13.13, 27.81], [0.08, 17.31, 39.33], [6.96, 14.97, 37.57], [0.08, 17.3, 35.96], [6.96, 14.96, 34.22], [0.08, 17.29, 32.44], [7.01, 14.83, 30.6], [-0.04, 17.11, 28.72], [6.89, 15.01, 27.02], [3.35, 0.18, 39.33], [2.37, 16.53, 37.57], [3.35, 0.17, 35.96], [2.37, 16.52, 34.22], [3.35, 0.16, 32.44], [2.36, 16.62, 30.71], [2.94, 17.9, 28.07], [2.82, 15.43, 26.56]], "largest_force_eV_per_A": 0.05}, "notes_on_the_results": {"warnings": ["The joined cell has rearranged, moving an atom of Pb in LiPb by 3.2 Å, and another search could end elsewhere."]}, "run_times": ["structure search with the learned potential PET-MAD and D3 (240 atoms): 470 s on 16 vCPUs (AMD EPYC).", "r²SCAN+rVV10 potentials and edges of a bulk crystal in our DFT code (16 atoms): 5 s on 16 vCPUs (AMD EPYC).", "HSE06 band edges of a bulk crystal in our DFT code (16 atoms): 10 s on 16 vCPUs (AMD EPYC).", "r²SCAN+rVV10 relaxation of a slab in our DFT code, 5 runs (96 to 240 atoms): 114 to 1,468 s each on 16 vCPUs (Intel Xeon).", "r²SCAN+rVV10 single point of a slab in our DFT code, 2 runs (240 atoms): 353 to 358 s each on 60 vCPUs (AMD EPYC, Intel Xeon).", "r²SCAN+rVV10 single point of a slab in our DFT code, 3 runs (96 to 144 atoms): 59 to 204 s each on 16 vCPUs (Intel Xeon)."]}